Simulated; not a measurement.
{"formula": "SeS", "space_group": "P1", "property": "infrared spectrum", "method": {"name": "r²SCAN+rVV10, from the harmonic vibrations at Γ and the Born charges, with the response to a field in r²SCAN", "program": "dft", "known_error": "In our tests of r²SCAN on 200 measured infrared and Raman lines of 41 crystals, half of the frequencies were within 1.6% and nine in ten within 7%, soft ones worst, but no intensity was compared with a measurement."}, "notes": ["By symmetry, the optical modes are 15A, seen in both Raman and infrared spectra.", "Only a few kinds of bond are examined in naming a mode's motion, so it may also stretch others.", "The lines are at their harmonic, transverse frequencies. Stability away from Γ wasn't calculated. Intensities are areas, averaged over directions and for a mole of the formula as it's written. A relative one has the largest as 100. Only the main shares of the kinetic energy are given.", "The remaining notes are on the crystal's structure and ground state.", "The gap in r²SCAN+rVV10 is typically 20 to 30% too narrow, by our tests."], "structure": {"cell": {"a": 4.273, "b": 4.34, "c": 9.434, "alpha": 89.98, "beta": 90.27, "gamma": 118.15}, "sites": [["Se", "1a", 0, 0, 0], ["Se", "1a", 0.0042, 0.0058, 0.5108], ["Se", "1a", 0.7728, 0.2282, 0.1783], ["S", "1a", 0.5772, 0.8123, 0.8314], ["S", "1a", 0.5829, 0.811, 0.3437], ["S", "1a", 0.7697, 0.1977, 0.6795]], "relaxed_in": "r²SCAN+rVV10", "starting_structure": "a guess, made by putting other elements into another crystal's structure, and relaxing or resizing it with learned potentials"}, "values": {"infrared_active_lines": 15, "strongest_line_cm-1": 201, "its_intensity_km_per_mol": 16.4, "total_intensity_km_per_mol": 43.4, "highest_polar_longitudinal_frequency_cm-1": 436, "lines": [{"frequency_cm-1": 67, "symmetry": "A", "relative_intensity": 0, "raman_active": true, "kinetic_energy": "Se 78%, S 22%"}, {"frequency_cm-1": 70, "symmetry": "A", "relative_intensity": 0, "raman_active": true, "kinetic_energy": "Se 78%, S 22%"}, {"frequency_cm-1": 91, "symmetry": "A", "relative_intensity": 8, "raman_active": true, "kinetic_energy": "Se 66%, S 34%"}, {"frequency_cm-1": 105, "symmetry": "A", "relative_intensity": 4, "raman_active": true, "kinetic_energy": "Se 63%, S 37%"}, {"frequency_cm-1": 122, "symmetry": "A", "relative_intensity": 48, "raman_active": true, "kinetic_energy": "S 54%, Se 46%"}, {"frequency_cm-1": 154, "symmetry": "A", "relative_intensity": 12, "raman_active": true, "kinetic_energy": "Se 84%, S 16%"}, {"frequency_cm-1": 177, "symmetry": "A", "relative_intensity": 15, "raman_active": true, "kinetic_energy": "S 64%, Se 36%"}, {"frequency_cm-1": 201, "symmetry": "A", "relative_intensity": 100, "raman_active": true, "kinetic_energy": "S 70%, Se 30%"}, {"frequency_cm-1": 205, "symmetry": "A", "relative_intensity": 23, "raman_active": true, "kinetic_energy": "S 60%, Se 40%"}, {"frequency_cm-1": 232, "symmetry": "A", "relative_intensity": 2, "raman_active": true, "kinetic_energy": "Se 65%, S 35%"}, {"frequency_cm-1": 295, "symmetry": "A", "relative_intensity": 13, "raman_active": true, "kinetic_energy": "S 71%, Se 29%"}, {"frequency_cm-1": 320, "symmetry": "A", "relative_intensity": 10, "raman_active": true, "kinetic_energy": "S 74%, Se 26%"}, {"frequency_cm-1": 336, "symmetry": "A", "relative_intensity": 11, "raman_active": true, "kinetic_energy": "S 76%, Se 24%"}, {"frequency_cm-1": 356, "symmetry": "A", "relative_intensity": 5, "raman_active": true, "kinetic_energy": "S 83%, Se 17%"}, {"frequency_cm-1": 436, "symmetry": "A", "relative_intensity": 12, "raman_active": true, "kinetic_energy": "S 98%", "motion": "stretches S–S"}]}, "ground_state": {"method": "r²SCAN+rVV10", "program": "dft", "energy_above_hull_meV_per_atom": 42, "magnetic_order": "none"}, "notes_on_the_results": {"notes": ["The Born charges, as means over directions and each element's atoms, are 0.28 for Se and −0.28 for S. A line's dipole needn't follow from the mean Born charges, since their principal values run from −0.75 to 1.13 for Se and from −0.91 to 0.30 for S."]}, "run_times": {"this_property": ["r²SCAN+rVV10 finite-difference Γ-point phonons with their ground state (6 atoms, 120 k-points): 57 s on 16 vCPUs (AMD EPYC).", "r²SCAN DFPT permittivity and Born charges with their ground state (6 atoms, 120 k-points, further k-points of its own for the field's response): 23 s on 16 vCPUs (AMD EPYC).", "Together these used 21 vCPU-minutes."]}}